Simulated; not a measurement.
{"material": "Fd-3m Ge(100) on P6₃/mmc BaAgP(10-10)", "family": "junctions of semiconductors and insulators", "design": {"substrate": "BaAgP", "film": "Ge", "fit": 1}, "method": "One abrupt interface between two stoichiometric slabs in vacuum, at 0 K, with the film strained to the substrate. Indices are on the axes of each space group's standard setting. Each crystal was relaxed beforehand in r²SCAN+rVV10 in VASP. The learned potential PET-MAD ranked its faces and endings, and with D3 chose the arrangement, and but for magnetic metals and some other magnets set the film's thinning and inner displacements and each slab's far face, which DFT holds as they are. r²SCAN+rVV10 in our DFT code (PAW, 480 eV, dipole correction) relaxed up to 6 Å on each side of the interface, and the same atoms of each slab alone, for up to three pairs of endings. The values are those of the pair with the highest work of separation less the cost of its two cuts, which is the potential's less what the bare slabs gain in DFT. Band edges are those of the unstrained bulk crystals in HSE06, plus any spin–orbit shift from r²SCAN in VASP, lined up by the atoms' potentials in each slab's middle, and followed to the interface along any field there.", "check_against_measurements": {"summary": "The valence offsets were compared with published measurements on 103 pairs, whatever face was measured, and the conduction offsets on 40, many of them derived from measured gaps. They were 0.91 and 0.93 eV off (root mean square). Half of the valence offsets were within 0.38 eV, but 19 missed by over 1 eV, and the worst by 3.9 eV. Sorted afterwards, those with a face that is said to be made neutral by a partly filled plane, or with a warning of a field, did no better than predicting no change, and those with a gap of over 6 eV were about 1.2 eV off. The work and the dipole are unchecked. About a fifth of the library was added after this comparison: most of its magnets, ordered alloys and semimetals, every crystal of over 24 atoms, and those with Pr, Nd or a noble gas.", "properties": {"valence offset": {"bar": "missed, with a mean error in a change of 0.92 eV, against a bar of 0.35 and 1.76 for predicting no change", "least_change_taken_as_resolved": "0.95 eV"}, "conduction offset": {"bar": "missed, with a mean error in a change of 0.70 eV, against a bar of 0.35 and 1.42 for predicting no change", "least_change_taken_as_resolved": "0.95 eV"}}}, "known_limit": "Our DFT code often warns that a k-mesh, which is shifted off Γ, lacks the crystal's symmetry. For 107 bulk crystals with that warning, the HSE06 gaps were within 0.1 eV of VASP's. Its effect on the slabs is untested.", "warnings": ["Nothing tests how far the two crystals would react in time, or whether this interface could be grown. Other faces, endings or oxygen contents can give very different values."], "caution": "Some of these results are doubtful; see the notes after them.", "substrate": {"formula": "BaAgP", "space_group": "P6_3/mmc", "lattice_lengths_A": [4.484, 4.484, 8.865], "face": "(10-10)", "cells_in_the_ending": 1, "outer_planes_before_relaxing": "Ag, P at 1.3 Å, Ba₂ at 2.6 Å", "on_the_relaxed_bare_face": "each element's outermost atom lies at a depth of 0.0 Å for Ag, 0.9 Å for P and 2.2 Å for Ba", "hse06_gap_eV": 0.73, "r2scan_rvv10_gap_without_spin_orbit_coupling_eV": 0.39, "spin_orbit_coupling_included": true, "bare_ionisation_energy_eV": 3.65, "bare_electron_affinity_eV": 2.92}, "film": {"formula": "Ge", "space_group": "Fd-3m", "lattice_lengths_A": [5.658, 5.658, 5.658], "face": "(100)", "cells_in_the_ending": 1, "outer_planes_before_relaxing": "Ge, Ge at 1.4 Å, Ge at 2.8 Å", "note": "The lattice lengths are the unstrained crystal's, and the bare levels the strained film's.", "hse06_gap_eV": 0.67, "r2scan_rvv10_gap_without_spin_orbit_coupling_eV": 0.44, "spin_orbit_coupling_included": true, "bare_ionisation_energy_eV": 4.45, "bare_electron_affinity_eV": 3.78}, "fit": "5 cells of Ge(100) on 2 of BaAgP(10-10), with [031] along [0001], in 79.5 Å² and 162 atoms; the film is strained by +0.2% and −0.9% in the plane and +0.4% along its normal", "values": {"valence_offset_eV": 0.11, "conduction_offset_eV": 0.05, "work_of_separation_J_per_m2": 1.29, "shortest_distance_across_A": 2.37, "interface_dipole_eV": 0.91, "alignment": "between types I and II, as the two conduction edges are nearly level"}, "standard_errors": {}, "definitions": {"valence_offset_eV": "The film's valence edge less the substrate's.", "conduction_offset_eV": "The film's conduction edge less the substrate's.", "work_of_separation_J_per_m2": "The energy to part the interface into two relaxed slabs, with the film still strained.", "shortest_distance_across_A": "The shortest distance between an atom of the substrate and one of the film.", "interface_dipole_eV": "How far joining raises the film's levels against the substrate's, from where a common vacuum level puts them."}, "search": ["the learned potential PET-MAD, with D3's dispersion, relaxed 32 placings, and has a work of separation of 1.40 J/m² for this one", "BaAgP ends, before relaxing and in one cell of its face, in Ag, P at 1.3 Å, Ba₂ at 2.6 Å", "Ge ends, before relaxing and in one cell of its face, in Ge, Ge at 1.4 Å, Ge at 2.8 Å", "the far face of Ge, away from the interface, is capped with hydrogen, which the count of atoms includes"], "other_endings": [], "bonding": "shortest distance across 2.37 Å (Ge–P, the film's atom first); contacts within 1.17 times their covalent radii and 0.7 Å of both atoms' shortest: Ge–P 2.5 per nm² at 2.37–2.46 Å, Ge–Ag 7.5 per nm² at 2.63–2.99 Å, Ge–Ba 3.8 per nm² at 3.31–3.50 Å", "structure": {"cell_A": [[0.0, 8.865, 0.0], [-8.967, 0.0, 0.0], [0.0, 0.0, 60.48]], "symbols": "Ag P Ba Ba Ag P Ag P Ba Ba Ag P Ag P Ba Ba Ag P Ag P Ba Ba Ag P Ag P Ba Ba Ag P Ag P Ba Ba P Ag Ag P Ba Ba Ag P Ag P Ba Ba Ag P Ag P Ba Ba Ag P Ag P Ba Ba Ag P Ag P Ba Ba Ag P Ag P Ba Ba P Ag Ge Ge Ge Ge Ge Ge Ge Ge Ge Ge Ge Ge Ge Ge Ge Ge H H Ge Ge Ge Ge Ge Ge Ge Ge Ge Ge Ge Ge Ge Ge Ge Ge H H Ge Ge Ge Ge Ge Ge Ge Ge Ge Ge Ge Ge Ge Ge Ge Ge H H Ge Ge Ge Ge Ge Ge Ge Ge Ge Ge Ge Ge Ge Ge Ge Ge H H Ge Ge Ge Ge Ge Ge Ge Ge Ge Ge Ge Ge Ge Ge Ge Ge H H", "substrate_atoms": 72, "positions_from_the_learned_potential_A": [[-2.24, 6.65, 6.78], [-4.48, 6.65, 7.74], [-2.24, 0.03, 9.06], [-2.24, 4.4, 9.06], [-0.0, 6.65, 10.32], [-8.97, 2.22, 10.28], [-2.24, 2.22, 11.63], [-2.24, 6.65, 11.58], [-4.48, 0.0, 12.91], [-4.48, 4.43, 12.91], [-2.24, 6.65, 14.21], [-2.24, 2.22, 14.21], [-4.48, 2.22, 15.5], [-4.48, 6.65, 15.5], [-2.24, 0.0, 16.79], [-2.24, 4.43, 16.79], [-0.0, 6.65, 18.09], [-0.0, 2.22, 18.09], [-2.24, 2.22, 19.38], [-2.24, 6.65, 19.38], [-4.48, 0.0, 20.68], [-4.48, 4.43, 20.68], [-2.24, 6.65, 21.97], [-2.24, 2.22, 21.97], [-4.48, 2.22, 23.27], [-4.48, 6.65, 23.27], [-2.24, 0.0, 24.56], [-2.24, 4.43, 24.56], [-8.95, 6.68, 25.82], [-0.0, 2.22, 25.89], [-2.26, 2.21, 27.14], [-2.24, 6.64, 27.08], [-4.32, 8.69, 28.76], [-4.44, 4.51, 28.44], [-2.17, 2.13, 29.68], [-6.39, 3.99, 31.04], [-6.72, 6.65, 6.78], [-8.97, 6.65, 7.74], [-6.72, 0.03, 9.06], [-6.73, 4.4, 9.06], [-4.49, 6.65, 10.32], [-4.48, 2.22, 10.28], [-6.72, 2.22, 11.63], [-6.73, 6.65, 11.58], [-8.97, 0.0, 12.91], [-8.97, 4.43, 12.91], [-6.73, 6.65, 14.21], [-6.73, 2.22, 14.21], [-8.97, 2.22, 15.5], [-8.97, 6.65, 15.5], [-6.73, 0.0, 16.79], [-6.73, 4.43, 16.79], [-4.48, 6.65, 18.09], [-4.48, 2.22, 18.09], [-6.73, 2.22, 19.38], [-6.73, 6.65, 19.38], [-8.97, 0.0, 20.68], [-8.97, 4.43, 20.68], [-6.73, 6.65, 21.97], [-6.73, 2.22, 21.97], [-8.97, 2.22, 23.27], [-8.97, 6.65, 23.27], [-6.73, 0.0, 24.56], [-6.73, 4.43, 24.56], [-4.49, 6.69, 25.86], [-4.48, 2.23, 25.87], [-6.69, 2.09, 27.1], [-6.72, 6.66, 27.12], [-0.0, 8.76, 28.54], [-0.03, 4.58, 28.36], [-6.7, 1.92, 29.67], [-8.91, 2.57, 30.82], [-2.31, 1.05, 52.75], [-4.11, 0.15, 51.38], [-3.21, 7.25, 49.96], [-1.42, 8.14, 48.54], [-2.32, 1.04, 47.11], [-0.53, 1.93, 45.7], [-8.6, 0.16, 44.27], [-1.42, 8.13, 42.86], [-2.32, 1.04, 41.43], [-4.11, 0.16, 40.02], [-3.22, 7.25, 38.59], [-1.42, 8.13, 37.18], [-2.25, 1.06, 35.73], [-3.99, 0.13, 34.32], [-3.23, 7.17, 32.81], [-1.22, 7.47, 31.31], [-1.81, 8.84, 53.7], [-2.84, 2.12, 53.69], [-7.7, 2.82, 52.75], [-0.52, 1.93, 51.38], [-8.59, 0.15, 49.96], [-6.8, 1.04, 48.54], [-7.7, 2.82, 47.11], [-5.91, 3.7, 45.7], [-5.01, 1.93, 44.27], [-6.8, 1.04, 42.86], [-7.7, 2.82, 41.43], [-0.53, 1.93, 40.02], [-8.6, 0.16, 38.59], [-6.8, 1.04, 37.18], [-7.72, 2.8, 35.7], [-0.51, 1.9, 34.19], [-8.64, 0.01, 32.75], [-6.44, 0.36, 31.55], [-7.19, 1.75, 53.7], [-8.22, 3.89, 53.69], [-0.52, 6.37, 52.75], [-2.31, 5.47, 51.38], [-1.42, 3.7, 49.96], [-8.59, 4.59, 48.54], [-0.53, 6.36, 47.11], [-7.7, 7.25, 45.7], [-6.8, 5.47, 44.27], [-8.6, 4.59, 42.86], [-0.53, 6.36, 41.43], [-2.32, 5.47, 40.02], [-1.42, 3.7, 38.59], [-8.6, 4.59, 37.18], [-0.56, 6.36, 35.77], [-2.41, 5.48, 34.39], [-1.54, 3.76, 32.9], [-8.9, 5.24, 31.72], [-0.02, 5.3, 53.7], [-1.04, 7.44, 53.69], [-5.9, 8.14, 52.75], [-7.69, 7.25, 51.38], [-6.8, 5.47, 49.96], [-5.01, 6.36, 48.54], [-5.91, 8.13, 47.11], [-4.11, 0.16, 45.7], [-3.22, 7.25, 44.27], [-5.01, 6.36, 42.86], [-5.91, 8.13, 41.43], [-7.7, 7.25, 40.02], [-6.8, 5.47, 38.59], [-5.01, 6.36, 37.18], [-5.83, 8.18, 35.76], [-7.72, 7.37, 34.47], [-6.81, 5.65, 33.03], [-5.25, 6.72, 31.34], [-5.4, 7.07, 53.7], [-6.42, 0.35, 53.69], [-4.11, 4.59, 52.75], [-5.9, 3.7, 51.38], [-5.0, 1.93, 49.96], [-3.21, 2.82, 48.54], [-4.11, 4.59, 47.11], [-2.32, 5.47, 45.7], [-1.42, 3.7, 44.27], [-3.22, 2.81, 42.86], [-4.11, 4.59, 41.43], [-5.91, 3.7, 40.02], [-5.01, 1.93, 38.59], [-3.22, 2.81, 37.18], [-4.18, 4.55, 35.76], [-5.92, 3.65, 34.26], [-4.91, 1.83, 32.84], [-3.45, 3.24, 31.38], [-3.6, 3.52, 53.7], [-4.63, 5.67, 53.69]], "relaxed_positions_A": [[-2.24, 6.65, 6.78], [-4.48, 6.65, 7.74], [-2.24, 0.03, 9.06], [-2.24, 4.4, 9.06], [-0.0, 6.65, 10.32], [-8.97, 2.22, 10.28], [-2.24, 2.22, 11.63], [-2.24, 6.65, 11.58], [-4.48, 0.0, 12.91], [-4.48, 4.43, 12.91], [-2.24, 6.65, 14.21], [-2.24, 2.22, 14.21], [-4.48, 2.22, 15.5], [-4.48, 6.65, 15.5], [-2.24, 0.0, 16.79], [-2.24, 4.43, 16.79], [0.0, 6.65, 18.09], [0.0, 2.22, 18.09], [-2.24, 2.22, 19.38], [-2.24, 6.65, 19.38], [-4.48, 0.0, 20.68], [-4.48, 4.43, 20.68], [-2.24, 6.65, 21.97], [-2.24, 2.22, 21.97], [-4.48, 2.22, 23.27], [-4.48, 6.65, 23.27], [-2.24, 0.0, 24.56], [-2.24, 4.43, 24.56], [-8.95, 6.69, 25.82], [0.0, 2.22, 25.91], [-2.25, 2.21, 27.12], [-2.24, 6.66, 27.07], [-4.34, 8.7, 28.73], [-4.42, 4.54, 28.42], [-2.18, 2.19, 29.65], [-6.3, 4.01, 31.02], [-6.72, 6.65, 6.78], [-8.97, 6.65, 7.74], [-6.72, 0.03, 9.06], [-6.73, 4.4, 9.06], [-4.49, 6.65, 10.32], [-4.48, 2.22, 10.28], [-6.72, 2.22, 11.63], [-6.73, 6.65, 11.58], [-8.97, 0.0, 12.91], [-8.97, 4.43, 12.91], [-6.73, 6.65, 14.21], [-6.73, 2.22, 14.21], [-8.97, 2.22, 15.5], [-8.97, 6.65, 15.5], [-6.73, 0.0, 16.79], [-6.73, 4.43, 16.79], [-4.48, 6.65, 18.09], [-4.48, 2.22, 18.09], [-6.73, 2.22, 19.38], [-6.73, 6.65, 19.38], [-8.97, 0.0, 20.68], [-8.97, 4.43, 20.68], [-6.73, 6.65, 21.97], [-6.73, 2.22, 21.97], [-8.97, 2.22, 23.27], [-8.97, 6.65, 23.27], [-6.73, 0.0, 24.56], [-6.73, 4.43, 24.56], [-4.49, 6.7, 25.85], [-4.48, 2.22, 25.88], [-6.69, 2.13, 27.11], [-6.72, 6.66, 27.11], [0.01, 8.75, 28.55], [-0.02, 4.6, 28.37], [-6.72, 1.99, 29.69], [-8.93, 2.56, 30.83], [-2.32, 1.01, 52.74], [-4.11, 0.12, 51.36], [-3.21, 7.21, 49.95], [-1.42, 8.1, 48.53], [-2.32, 1.01, 47.1], [-0.53, 1.89, 45.69], [-8.6, 0.12, 44.26], [-1.43, 8.1, 42.85], [-2.32, 1.01, 41.42], [-4.12, 0.12, 40.01], [-3.22, 7.21, 38.58], [-1.43, 8.1, 37.17], [-2.26, 1.02, 35.74], [-3.99, 0.09, 34.33], [-3.24, 7.15, 32.81], [-1.24, 7.43, 31.31], [-1.81, 8.81, 53.69], [-2.84, 2.08, 53.68], [-7.7, 2.78, 52.74], [-0.52, 1.89, 51.36], [-8.59, 0.12, 49.95], [-6.8, 1.01, 48.53], [-7.7, 2.78, 47.1], [-5.91, 3.66, 45.69], [-5.01, 1.89, 44.26], [-6.81, 1.0, 42.85], [-7.7, 2.78, 41.42], [-0.53, 1.89, 40.01], [-8.6, 0.12, 38.58], [-6.81, 1.0, 37.17], [-7.73, 2.77, 35.69], [-0.52, 1.86, 34.21], [-8.67, -0.02, 32.73], [-6.47, 0.39, 31.54], [-7.19, 1.72, 53.69], [-8.22, 3.86, 53.68], [-0.52, 6.33, 52.74], [-2.32, 5.44, 51.36], [-1.42, 3.66, 49.95], [-8.6, 4.55, 48.53], [-0.53, 6.32, 47.1], [-7.7, 7.21, 45.69], [-6.81, 5.44, 44.26], [-8.6, 4.55, 42.85], [-0.53, 6.32, 41.42], [-2.32, 5.44, 40.01], [-1.43, 3.66, 38.58], [-8.6, 4.55, 37.17], [-0.57, 6.32, 35.76], [-2.42, 5.47, 34.39], [-1.57, 3.71, 32.93], [-8.91, 5.21, 31.82], [-0.02, 5.26, 53.69], [-1.05, 7.4, 53.68], [-5.9, 8.1, 52.74], [-7.7, 7.21, 51.36], [-6.8, 5.44, 49.95], [-5.01, 6.33, 48.53], [-5.91, 8.1, 47.1], [-4.12, 0.12, 45.69], [-3.22, 7.21, 44.26], [-5.01, 6.32, 42.85], [-5.91, 8.1, 41.42], [-7.7, 7.21, 40.01], [-6.81, 5.44, 38.58], [-5.01, 6.32, 37.17], [-5.84, 8.13, 35.75], [-7.74, 7.35, 34.45], [-6.79, 5.62, 33.04], [-5.25, 6.7, 31.34], [-5.4, 7.03, 53.69], [-6.43, 0.31, 53.68], [-4.11, 4.56, 52.74], [-5.9, 3.66, 51.36], [-5.01, 1.89, 49.95], [-3.22, 2.78, 48.53], [-4.12, 4.55, 47.1], [-2.32, 5.44, 45.69], [-1.43, 3.66, 44.26], [-3.22, 2.78, 42.85], [-4.12, 4.55, 41.42], [-5.91, 3.66, 40.01], [-5.01, 1.89, 38.58], [-3.22, 2.78, 37.17], [-4.17, 4.52, 35.76], [-5.92, 3.63, 34.28], [-4.93, 1.8, 32.88], [-3.46, 3.16, 31.39], [-3.6, 3.49, 53.69], [-4.63, 5.63, 53.68]], "largest_force_eV_per_A": 0.053}, "notes_on_the_results": {"warnings": ["The joined cell has next to no gap in r²SCAN, so the offsets depend on how the states there are filled.", "The joined cell has rearranged, moving an atom of Ag in BaAgP by 2.6 Å, and another search could end elsewhere.", "The crystals have begun to react or mix, and the values include that. These atoms have lost at least half of their shortest bonds to their own crystal, and are bonded to the other: 1 Ag of BaAgP (from P to Ge).", "Alone, the slab of Ge has rearranged, moving an atom of Ge by 1.2 Å, much as in the joined cell. Its bare levels are that slab's, and the work is measured against it."]}, "run_times": ["structure search with the learned potential PET-MAD and D3 (162 atoms): 376 s on 16 vCPUs (AMD EPYC).", "r²SCAN+rVV10 potentials and edges of a bulk crystal in our DFT code, 2 runs (2 to 6 atoms): 3 to 8 s each on 16 vCPUs (AMD EPYC).", "HSE06 band edges of a bulk crystal in our DFT code, 2 runs (2 to 6 atoms): 4 to 8 s each on 16 vCPUs (AMD EPYC).", "r²SCAN+rVV10 relaxation of a slab in our DFT code, 3 runs (72 to 162 atoms): 229 to 967 s each on 16 vCPUs (Intel Xeon).", "r²SCAN+rVV10 single point of a slab in our DFT code (162 atoms): 482 s on 60 vCPUs (Intel Xeon).", "r²SCAN+rVV10 single point of a slab in our DFT code, 2 runs (72 to 90 atoms): 76 to 88 s each on 16 vCPUs (AMD EPYC)."]}